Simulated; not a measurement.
{"material": "Ibam Ba₂ZnSb₂(110) on P-3m1 La₂O₃(0001)", "family": "junctions of semiconductors and insulators", "design": {"substrate": "La2O3", "film": "Ba2ZnSb2", "fit": 1}, "method": "One abrupt interface between two stoichiometric slabs in vacuum, at 0 K, with the film strained to the substrate. Each crystal was relaxed beforehand in r²SCAN+rVV10 in VASP. The learned potential PET-MAD ranked its faces and endings, and with D3 chose the arrangement, and but for a ferromagnet set the film's thinning and inner displacements and each slab's far face, which DFT holds as they are. r²SCAN+rVV10 in our DFT code (PAW, 480 eV, dipole correction) relaxed up to 6 Å on each side of the interface, and the same atoms of each slab alone, for up to three pairs of endings. The values are those of the pair with the highest work of separation less what its two cuts cost in the potential. Band edges are those of the unstrained bulk crystals in HSE06, plus any spin–orbit shift from r²SCAN in VASP, lined up by the atoms' potentials in each slab's middle, and followed to the interface along any field there.", "check_against_measurements": {"summary": "The valence offsets were compared with published measurements on 103 pairs, whatever face was measured, and the conduction offsets on 40, many of them derived from measured gaps. They were 0.91 and 0.93 eV off (root mean square). Half of the valence offsets were within 0.38 eV, but 19 missed by over 1 eV, and the worst by 3.9 eV. Sorted afterwards, those with a face that is said to be made neutral by a partly filled plane, or with a warning of a field, did no better than predicting no change, and those with a gap of over 6 eV were about 1.2 eV off. The work and the dipole are unchecked. About a fifth of the library was added after this comparison: most of its magnets, ordered alloys and semimetals, every crystal of over 24 atoms, and those with Pr, Nd or a noble gas.", "properties": {"valence offset": {"bar": "missed, with a mean error in a change of 0.92 eV, against a bar of 0.35 and 1.76 for predicting no change", "least_change_taken_as_resolved": "0.95 eV"}, "conduction offset": {"bar": "missed, with a mean error in a change of 0.70 eV, against a bar of 0.35 and 1.42 for predicting no change", "least_change_taken_as_resolved": "0.95 eV"}}}, "known_limit": "Our DFT code often warns that a k-mesh, which is shifted off Γ, lacks the crystal's symmetry. For 107 bulk crystals with that warning, the HSE06 gaps were within 0.1 eV of VASP's. Its effect on the slabs is untested.", "warnings": ["Nothing tests whether the two crystals would react, or whether this interface could be grown. Other faces, endings or oxygen contents can give very different values."], "substrate": {"formula": "La2O3", "space_group": "P-3m1", "lattice_lengths_A": [3.924, 3.924, 6.077], "face": "(0001)", "cells_in_the_ending": 1, "outer_planes_before_relaxing": "O, La at 0.7 Å, O at 2.1 Å", "hse06_gap_eV": 5.27, "spin_orbit_coupling_included": true, "bare_ionisation_energy_eV": 6.37, "bare_electron_affinity_eV": 1.09}, "film": {"formula": "Ba2ZnSb2", "space_group": "Ibam", "lattice_lengths_A": [7.205, 14.174, 6.968], "face": "(110)", "cells_in_the_ending": 1, "outer_planes_before_relaxing": "Ba, Sb at 0.8 Å, Ba at 1.8 Å, Sb at 2.2 Å", "hse06_gap_eV": 0.62, "spin_orbit_coupling_included": true, "bare_ionisation_energy_eV": 2.51, "bare_electron_affinity_eV": 1.89}, "fit": "2 cells of Ba₂ZnSb₂(110) on 8 of La₂O₃(0001), with [001] along [1-100], in 106.7 Å² and 200 atoms; the film is strained by −1.3% and −2.5% in the plane and +1.5% along its normal", "values": {"valence_offset_eV": 3.28, "conduction_offset_eV": -1.38, "work_of_separation_J_per_m2": 0.52, "shortest_distance_across_A": 2.53, "interface_dipole_eV": -0.58, "alignment": "straddling (type I), with the lower conduction edge in Ba₂ZnSb₂ and the higher valence edge in Ba₂ZnSb₂"}, "standard_errors": {}, "definitions": {"valence_offset_eV": "The film's valence edge less the substrate's.", "conduction_offset_eV": "The film's conduction edge less the substrate's.", "work_of_separation_J_per_m2": "The energy to part the interface into two relaxed slabs, with the film still strained.", "shortest_distance_across_A": "The shortest distance between an atom of the substrate and one of the film.", "interface_dipole_eV": "How far joining raises the film's levels against the substrate's, from where a common vacuum level puts them."}, "search": ["the learned potential PET-MAD, with D3's dispersion, relaxed 32 placings, and has a work of separation of 0.61 J/m² for this one", "La₂O₃ ends, before relaxing and in one cell of its face, in O, La at 0.7 Å, O at 2.1 Å", "Ba₂ZnSb₂ ends, before relaxing and in one cell of its face, in Ba, Sb at 0.8 Å, Ba at 1.8 Å, Sb at 2.2 Å"], "other_endings": [], "bonding": "shortest distance across 2.53 Å (Ba–O, the film's atom first); contacts within 1.17 times their covalent radii and 0.7 Å of both atoms' shortest: Ba–O 5.6 per nm² at 2.53–3.11 Å, Sb–La 2.8 per nm² at 3.50–3.83 Å", "structure": {"cell_A": [[0.0, 6.797, 0.0], [-15.696, 0.0, 0.0], [0.0, 0.0, 57.6]], "symbols": "O La O La O O La O La O O La O La O O La O La O O La O La O O La O La O O La O La O O La O La O O La O La O O La O La O O La O La O O La O La O O La O La O O La O La O O La O La O O La O La O O La O La O O La O La O O La O La O O La O La O O La O La O O La O La O O La O La O O La O La O Ba Sb Ba Sb Zn Zn Sb Ba Sb Ba Ba Sb Ba Sb Zn Zn Sb Ba Sb Ba Ba Sb Ba Sb Zn Zn Sb Ba Sb Ba Ba Sb Ba Sb Zn Zn Sb Ba Sb Ba Ba Sb Ba Sb Zn Zn Sb Ba Sb Ba Ba Sb Ba Sb Zn Zn Sb Ba Sb Ba Ba Sb Ba Sb Zn Zn Sb Ba Sb Ba Ba Sb Ba Sb Zn Zn Sb Ba Sb Ba", "substrate_atoms": 120, "positions_from_the_learned_potential_A": [[-11.77, 2.26, 7.15], [-9.81, 1.13, 7.78], [-11.77, 0.01, 9.31], [-11.78, 2.26, 10.81], [-9.81, 1.13, 11.48], [-11.77, 2.27, 13.24], [-9.81, 1.13, 13.9], [-11.77, 0.0, 15.39], [-11.77, 2.27, 16.88], [-9.81, 1.13, 17.54], [-11.8, 2.37, 19.38], [-9.83, 1.09, 20.0], [-11.71, 0.41, 21.38], [-11.72, 2.17, 22.87], [-10.0, 0.93, 24.31], [-13.74, 5.66, 7.15], [-11.78, 4.53, 7.78], [-13.73, 3.4, 9.31], [-13.74, 5.66, 10.81], [-11.77, 4.53, 11.48], [-13.73, 5.66, 13.24], [-11.77, 4.53, 13.9], [-13.73, 3.4, 15.39], [-13.73, 5.66, 16.88], [-11.77, 4.53, 17.54], [-13.73, 5.64, 19.4], [-11.78, 4.6, 20.05], [-14.11, 3.19, 21.74], [-13.96, 5.34, 23.12], [-11.72, 4.55, 22.65], [-7.85, 2.26, 7.15], [-5.89, 1.13, 7.78], [-7.85, 0.01, 9.31], [-7.85, 2.26, 10.81], [-5.88, 1.13, 11.48], [-7.85, 2.27, 13.24], [-5.89, 1.13, 13.9], [-7.85, 0.0, 15.39], [-7.85, 2.27, 16.88], [-5.89, 1.13, 17.54], [-7.84, 2.24, 19.34], [-5.85, 1.23, 19.99], [-8.28, 6.44, 21.81], [-7.93, 2.08, 23.23], [-5.95, 1.17, 22.51], [-9.81, 5.66, 7.15], [-7.85, 4.53, 7.78], [-9.81, 3.4, 9.31], [-9.81, 5.66, 10.81], [-7.85, 4.53, 11.48], [-9.81, 5.66, 13.24], [-7.85, 4.53, 13.9], [-9.81, 3.4, 15.39], [-9.81, 5.66, 16.88], [-7.85, 4.53, 17.54], [-9.83, 5.6, 19.34], [-7.84, 4.49, 19.97], [-9.56, 2.9, 21.79], [-9.69, 5.5, 23.35], [-7.6, 4.33, 23.83], [-3.93, 2.26, 7.15], [-1.96, 1.13, 7.78], [-3.92, 0.01, 9.31], [-3.93, 2.26, 10.81], [-1.96, 1.13, 11.48], [-3.92, 2.27, 13.24], [-1.96, 1.13, 13.9], [-3.92, 0.0, 15.39], [-3.92, 2.27, 16.88], [-1.96, 1.13, 17.54], [-3.89, 2.23, 19.32], [-1.97, 1.09, 19.98], [-3.73, 6.59, 21.44], [-3.85, 2.2, 22.96], [-2.0, 1.02, 23.59], [-5.89, 5.66, 7.15], [-3.93, 4.53, 7.78], [-5.88, 3.4, 9.31], [-5.89, 5.66, 10.81], [-3.92, 4.53, 11.48], [-5.89, 5.66, 13.24], [-3.92, 4.53, 13.9], [-5.89, 3.4, 15.39], [-5.89, 5.66, 16.88], [-3.92, 4.53, 17.54], [-5.96, 5.77, 19.37], [-3.92, 4.55, 19.93], [-5.81, 3.73, 21.28], [-5.92, 5.62, 22.68], [-4.04, 4.44, 23.75], [-0.0, 2.26, 7.15], [-13.74, 1.13, 7.78], [-15.69, 0.01, 9.31], [-0.0, 2.26, 10.81], [-13.73, 1.13, 11.48], [-0.0, 2.27, 13.24], [-13.73, 1.13, 13.9], [0.0, 0.0, 15.39], [-0.0, 2.27, 16.88], [-13.73, 1.13, 17.54], [-0.02, 2.2, 19.33], [-13.72, 1.13, 20.01], [-15.68, 6.45, 21.71], [-15.66, 2.05, 23.29], [-13.66, 0.85, 23.71], [-1.96, 5.66, 7.15], [-0.0, 4.53, 7.78], [-1.96, 3.4, 9.31], [-1.96, 5.66, 10.81], [-15.69, 4.53, 11.48], [-1.96, 5.66, 13.24], [-0.0, 4.53, 13.9], [-1.96, 3.4, 15.39], [-1.96, 5.66, 16.88], [-0.0, 4.53, 17.54], [-1.9, 5.66, 19.29], [-0.03, 4.46, 20.0], [-2.12, 3.38, 21.53], [-2.05, 5.56, 22.95], [-0.29, 4.31, 24.07], [-12.81, 4.38, 50.45], [-12.85, 0.98, 49.87], [-9.48, 0.98, 48.84], [-10.13, 4.38, 48.47], [-12.14, 2.63, 47.79], [-12.14, 6.13, 47.79], [-6.34, 0.98, 47.22], [-7.03, 4.38, 46.83], [-11.4, 0.98, 45.77], [-11.36, 4.38, 45.03], [-8.24, 0.98, 44.16], [-8.2, 4.39, 43.39], [-12.64, 0.98, 42.39], [-13.29, 4.35, 41.97], [-7.49, 6.08, 41.33], [-7.47, 2.69, 41.34], [-9.52, 1.01, 40.7], [-10.18, 4.38, 40.28], [-6.78, 4.37, 39.28], [-6.73, 0.98, 38.51], [-11.46, 0.98, 37.64], [-11.42, 4.39, 36.87], [-8.01, 4.38, 35.87], [-8.67, 0.95, 35.45], [-10.72, 6.08, 34.81], [-10.7, 2.69, 34.82], [-12.75, 1.01, 34.18], [-13.41, 4.38, 33.76], [-10.0, 4.37, 32.76], [-9.95, 0.98, 31.99], [-6.84, 4.38, 31.12], [-6.74, 1.0, 30.43], [-11.25, 4.35, 29.46], [-11.9, 0.94, 29.2], [-13.94, 5.98, 28.31], [-13.92, 2.69, 28.29], [-8.26, 4.45, 27.86], [-8.99, 1.08, 27.08], [-12.8, 4.27, 26.26], [-12.57, 0.84, 25.95], [-4.96, 0.98, 50.45], [-5.0, 4.38, 49.87], [-1.63, 4.38, 48.84], [-2.28, 0.98, 48.47], [-4.29, 6.03, 47.79], [-4.29, 2.73, 47.79], [-14.19, 4.38, 47.22], [-14.88, 0.98, 46.83], [-3.56, 4.38, 45.77], [-3.51, 0.98, 45.03], [-0.39, 4.38, 44.16], [-0.35, 0.99, 43.39], [-4.79, 4.38, 42.39], [-5.44, 0.95, 41.97], [-15.34, 2.68, 41.33], [-15.32, 6.09, 41.34], [-1.68, 4.4, 40.7], [-2.34, 0.98, 40.28], [-14.63, 0.97, 39.28], [-14.58, 4.38, 38.51], [-3.62, 4.38, 37.64], [-3.57, 0.99, 36.87], [-0.16, 0.98, 35.87], [-0.82, 4.35, 35.45], [-2.87, 2.68, 34.81], [-2.85, 6.09, 34.82], [-4.9, 4.4, 34.18], [-5.56, 0.98, 33.76], [-2.15, 0.97, 32.76], [-2.11, 4.38, 31.99], [-14.69, 0.98, 31.12], [-14.73, 4.35, 30.29], [-3.3, 1.0, 29.11], [-4.04, 4.4, 28.87], [-6.23, 2.62, 28.37], [-6.22, 6.19, 28.37], [-0.1, 0.95, 27.37], [-0.71, 4.34, 26.68], [-5.68, 1.01, 26.1], [-5.58, 4.37, 25.82]], "relaxed_positions_A": [[-11.77, 2.26, 7.15], [-9.81, 1.13, 7.78], [-11.77, 0.01, 9.31], [-11.78, 2.26, 10.81], [-9.81, 1.13, 11.48], [-11.77, 2.27, 13.24], [-9.81, 1.13, 13.9], [-11.77, 0.0, 15.39], [-11.77, 2.27, 16.88], [-9.81, 1.13, 17.54], [-11.8, 2.37, 19.39], [-9.82, 1.08, 20.0], [-11.71, 0.35, 21.37], [-11.71, 2.17, 22.85], [-10.0, 0.98, 24.25], [-13.74, 5.66, 7.15], [-11.78, 4.53, 7.78], [-13.73, 3.4, 9.31], [-13.74, 5.66, 10.81], [-11.77, 4.53, 11.48], [-13.73, 5.66, 13.24], [-11.77, 4.53, 13.9], [-13.73, 3.4, 15.39], [-13.73, 5.66, 16.88], [-11.77, 4.53, 17.54], [-13.73, 5.64, 19.41], [-11.78, 4.6, 20.07], [-14.12, 3.2, 21.7], [-13.93, 5.38, 23.12], [-11.73, 4.54, 22.67], [-7.85, 2.26, 7.15], [-5.89, 1.13, 7.78], [-7.85, 0.01, 9.31], [-7.85, 2.26, 10.81], [-5.88, 1.13, 11.48], [-7.85, 2.27, 13.24], [-5.89, 1.13, 13.9], [-7.85, 0.0, 15.39], [-7.85, 2.27, 16.88], [-5.89, 1.13, 17.54], [-7.83, 2.24, 19.33], [-5.85, 1.22, 20.01], [-8.28, 6.48, 21.75], [-7.94, 2.12, 23.24], [-5.96, 1.17, 22.54], [-9.81, 5.66, 7.15], [-7.85, 4.53, 7.78], [-9.81, 3.4, 9.31], [-9.81, 5.66, 10.81], [-7.85, 4.53, 11.48], [-9.81, 5.66, 13.24], [-7.85, 4.53, 13.9], [-9.81, 3.4, 15.39], [-9.81, 5.66, 16.88], [-7.85, 4.53, 17.54], [-9.83, 5.59, 19.33], [-7.85, 4.48, 19.98], [-9.56, 2.93, 21.74], [-9.7, 5.55, 23.31], [-7.64, 4.38, 23.79], [-3.93, 2.26, 7.15], [-1.96, 1.13, 7.78], [-3.92, 0.01, 9.31], [-3.93, 2.26, 10.81], [-1.96, 1.13, 11.48], [-3.92, 2.27, 13.24], [-1.96, 1.13, 13.9], [-3.92, 0.0, 15.39], [-3.92, 2.27, 16.88], [-1.96, 1.13, 17.54], [-3.89, 2.23, 19.34], [-1.96, 1.09, 20.0], [-3.75, 6.61, 21.42], [-3.89, 2.23, 22.94], [-2.0, 1.08, 23.47], [-5.89, 5.66, 7.15], [-3.93, 4.53, 7.78], [-5.88, 3.4, 9.31], [-5.89, 5.66, 10.81], [-3.92, 4.53, 11.48], [-5.89, 5.66, 13.24], [-3.92, 4.53, 13.9], [-5.89, 3.4, 15.39], [-5.89, 5.66, 16.88], [-3.92, 4.53, 17.54], [-5.96, 5.76, 19.37], [-3.91, 4.56, 19.94], [-5.8, 3.69, 21.3], [-5.92, 5.62, 22.7], [-4.04, 4.45, 23.73], [-0.0, 2.26, 7.15], [-13.74, 1.13, 7.78], [-15.69, 0.01, 9.31], [-0.0, 2.26, 10.81], [-13.73, 1.13, 11.48], [0.0, 2.27, 13.24], [-13.73, 1.13, 13.9], [0.0, 0.0, 15.39], [0.0, 2.27, 16.88], [-13.73, 1.13, 17.54], [-0.02, 2.2, 19.33], [-13.73, 1.13, 20.02], [-15.68, 6.47, 21.68], [-15.65, 2.09, 23.3], [-13.64, 0.87, 23.69], [-1.96, 5.66, 7.15], [-0.0, 4.53, 7.78], [-1.96, 3.4, 9.31], [-1.96, 5.66, 10.81], [-15.69, 4.53, 11.48], [-1.96, 5.66, 13.24], [0.0, 4.53, 13.9], [-1.96, 3.4, 15.39], [-1.96, 5.66, 16.88], [0.0, 4.53, 17.54], [-1.91, 5.67, 19.28], [-0.03, 4.46, 20.01], [-2.09, 3.47, 21.49], [-2.04, 5.57, 22.97], [-0.28, 4.34, 24.05], [-12.81, 4.39, 50.49], [-12.85, 0.99, 49.9], [-9.47, 0.99, 48.87], [-10.13, 4.39, 48.5], [-12.14, 2.64, 47.82], [-12.14, 6.14, 47.82], [-6.34, 0.99, 47.26], [-7.03, 4.39, 46.87], [-11.4, 0.99, 45.8], [-11.35, 4.39, 45.07], [-8.24, 0.99, 44.19], [-8.19, 4.4, 43.43], [-12.63, 0.99, 42.43], [-13.29, 4.36, 42.01], [-7.49, 6.09, 41.37], [-7.47, 2.7, 41.38], [-9.52, 1.02, 40.73], [-10.18, 4.39, 40.32], [-6.78, 4.38, 39.32], [-6.73, 0.99, 38.55], [-11.46, 0.99, 37.67], [-11.42, 4.4, 36.91], [-8.01, 4.39, 35.91], [-8.67, 0.97, 35.49], [-10.71, 6.09, 34.85], [-10.7, 2.7, 34.86], [-12.75, 1.02, 34.21], [-13.4, 4.39, 33.8], [-10.0, 4.38, 32.8], [-9.95, 0.99, 32.03], [-6.84, 4.39, 31.15], [-6.75, 1.01, 30.44], [-11.27, 4.37, 29.48], [-11.89, 0.96, 29.22], [-13.95, 6.03, 28.32], [-13.93, 2.69, 28.3], [-8.23, 4.43, 27.88], [-8.91, 1.04, 27.17], [-12.82, 4.31, 26.26], [-12.54, 0.89, 25.96], [-4.96, 0.99, 50.49], [-5.0, 4.39, 49.9], [-1.63, 4.39, 48.87], [-2.28, 0.99, 48.5], [-4.29, 6.04, 47.82], [-4.29, 2.74, 47.82], [-14.19, 4.39, 47.26], [-14.87, 0.99, 46.87], [-3.55, 4.39, 45.8], [-3.51, 0.99, 45.07], [-0.39, 4.39, 44.19], [-0.35, 1.0, 43.43], [-4.79, 4.39, 42.43], [-5.44, 0.97, 42.01], [-15.34, 2.69, 41.37], [-15.32, 6.1, 41.38], [-1.67, 4.42, 40.73], [-2.33, 0.99, 40.32], [-14.63, 0.98, 39.32], [-14.58, 4.39, 38.55], [-3.61, 4.39, 37.67], [-3.57, 1.0, 36.91], [-0.16, 0.99, 35.91], [-0.82, 4.36, 35.49], [-2.87, 2.69, 34.85], [-2.85, 6.1, 34.86], [-4.9, 4.42, 34.21], [-5.56, 0.99, 33.8], [-2.15, 0.98, 32.8], [-2.1, 4.39, 32.03], [-14.69, 0.99, 31.15], [-14.77, 4.37, 30.28], [-3.29, 1.0, 29.15], [-3.99, 4.4, 28.88], [-6.18, 2.64, 28.39], [-6.18, 6.17, 28.4], [-0.11, 0.98, 27.32], [-0.71, 4.37, 26.71], [-5.62, 1.02, 26.08], [-5.53, 4.41, 25.85]], "largest_force_eV_per_A": 0.068}, "run_times": ["structure search with the learned potential PET-MAD and D3 (200 atoms): 367 s on 16 vCPUs (AMD EPYC).", "r²SCAN+rVV10 potentials and edges of a bulk crystal in our DFT code, 2 runs (5 to 10 atoms): 6 to 10 s each on 16 vCPUs (AMD EPYC).", "HSE06 band edges of a bulk crystal in our DFT code, 2 runs (5 to 10 atoms): 7 to 20 s each on 16 vCPUs (AMD EPYC).", "r²SCAN+rVV10 relaxation of a slab in our DFT code, 3 runs (80 to 200 atoms): 75 to 1,813 s each on 16 vCPUs (AMD EPYC, Intel Xeon).", "r²SCAN+rVV10 single point of a slab in our DFT code, 3 runs (80 to 200 atoms): 30 to 527 s each on 16 vCPUs (AMD EPYC)."]}